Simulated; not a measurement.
{"material": "P-3m1 Co₂AlSi₂(11-20) on Pbam PbZrO₃(100)", "family": "metals on semiconductors and insulators", "design": {"substrate": "PbZrO3", "film": "Co2AlSi2", "fit": 1}, "method": "One abrupt interface between two stoichiometric slabs in vacuum, at 0 K, with the film strained to the substrate. Indices are on the axes of each space group's standard setting. Each crystal was relaxed beforehand in r²SCAN+rVV10 in VASP. The learned potential PET-MAD ranked its faces and endings, and with D3 chose the arrangement, and but for magnetic metals and some other magnets set the film's thinning and inner displacements and each slab's far face, which DFT holds as they are. r²SCAN+rVV10 in our DFT code (PAW, 480 eV, dipole correction) relaxed up to 6 Å on each side of the interface, and the same atoms of each slab alone, for up to three pairs of endings. The values are those of the pair with the highest work of separation less the cost of its two cuts, which is the potential's less what the bare slabs gain in DFT. Band edges are those of the unstrained bulk crystals in HSE06, plus any spin–orbit shift from r²SCAN in VASP, lined up by the atoms' potentials in each slab's middle, and followed to the interface along any field there.", "check_against_measurements": {"summary": "The barriers were compared with published measurements on 249 pairs, whatever face was measured and with a pair's two barriers related by its measured gap, and were 0.45 eV off for electrons and 0.53 for holes (root mean square), with the largest misses on wide gaps. Their differences between two substrates under one metal beat predicting none, though for electrons only narrowly without the gaps of over 5 eV, but those between two metals on one substrate didn't: they were 0.44 eV off against 0.38, though 70% of those measured at 0.2 eV or more had the right sign. The works were compared with those of 62 pairs, mostly from liquid drops on ceramics or glass and then raised by 28% (the median by which the solid metals' calculated surface energies exceed their liquids' measured surface tensions), and were 0.76 J/m² too high on average, most of all on nitrides, SiC and diamond, and their differences were worse than predicting none (1.04 against 0.54 J/m²). The dipole is unchecked. Where two metals' barriers were calculated to differ by 0.65 eV or more, the measured difference was typically a third of that, so a ranking of metals is the calculation's, and may not hold in real contacts. The 25 electron barriers that were calculated at 0.6 eV or less, with 1.5 eV or more for holes, were 0.5 eV too low on average. About a fifth of the library was added after this comparison: most of its magnets, ordered alloys and semimetals, every crystal of over 24 atoms, and those with Pr, Nd or a noble gas. Eleven electron barriers with those metals, seven of them Cr's, were then 0.77 eV off, or 0.43 without Cr on BN, which was 2.2 eV too low. Three more were stopped unfinished.", "properties": {"electron barrier": {"bar": "missed, with an error in a change of substrate of 0.63 eV, against a bar of 0.40 and 1.31 for predicting no change", "least_change_taken_as_resolved": "0.65 eV"}, "hole barrier": {"bar": "missed, with an error in a change of substrate of 0.80 eV, against a bar of 0.40 and 1.71 for predicting no change", "least_change_taken_as_resolved": "0.8 eV"}}, "failed": {"a barrier's change between two metals on one substrate": "an error of 0.44 eV, against a bar of 0.40 and 0.38 for predicting no change", "work of separation": "an error in a change of 1.04 J/m², against a bar of 0.45 and 0.54 for predicting no change"}}, "known_limit": "Against measurements of liquid metals on crystals with a gap, this method's works of separation did worse than predicting no change. They are those of ideal, clean faces, and can be many times the measured ones, above all on diamond, SiC and nitrides.", "warnings": ["Only those faces of PbZrO₃ that have small cells were tried, so it may have one of lower energy.", "Nothing tests how far the two crystals would react in time, or whether this interface could be grown. Other faces, endings or oxygen contents can give very different values."], "caution": "Some of these results are doubtful; see the notes after them.", "substrate": {"formula": "PbZrO3", "space_group": "Pbam", "lattice_lengths_A": [5.88, 11.804, 8.193], "face": "(100)", "cells_in_the_ending": 1, "outer_planes_before_relaxing": "PbO₂, PbZr₂ at 0.4 Å, O₆ at 1.7 Å, O₂ at 1.9 Å (the cut goes through a plane of Pb₂Zr₄O₂, and leaves it partly filled, with PbZr₂O₂)", "on_the_relaxed_bare_face": "each element's outermost atom lies at a depth of 0.0 Å for O, 0.6 Å for Zr and 0.8 Å for Pb", "hse06_gap_eV": 3.53, "r2scan_rvv10_gap_without_spin_orbit_coupling_eV": 3.12, "spin_orbit_coupling_included": true, "bare_ionisation_energy_eV": 5.5, "bare_electron_affinity_eV": 1.96}, "film": {"formula": "Co2AlSi2", "space_group": "P-3m1", "lattice_lengths_A": [3.884, 3.884, 4.58], "face": "(11-20)", "cells_in_the_ending": 1, "outer_planes_before_relaxing": "Co₂AlSi₂, Co₂AlSi₂ at 1.9 Å", "on_the_relaxed_bare_face": "each element's outermost atom lies at a depth of 0.0 Å for Al, 0.2 Å for Co and 0.2 Å for Si", "note": "The lattice lengths are the unstrained crystal's, and the bare levels the strained film's.", "bare_work_function_eV": 4.99}, "fit": "3 cells of Co₂AlSi₂(11-20) on 1 of PbZrO₃(100), with [1-101] along [001], in 96.7 Å² and 230 atoms; the film is strained by +4.7% and −0.1% in the plane and −1.4% along its normal", "values": {"electron_barrier_eV": 1.76, "hole_barrier_eV": 1.78, "work_of_separation_J_per_m2": 0.95, "shortest_distance_across_A": 1.73, "interface_dipole_eV": 1.27}, "standard_errors": {}, "definitions": {"electron_barrier_eV": "The substrate's conduction edge less the Fermi level.", "hole_barrier_eV": "The Fermi level less the substrate's valence edge.", "work_of_separation_J_per_m2": "The energy to part the interface into two relaxed slabs, with the film still strained.", "shortest_distance_across_A": "The shortest distance between an atom of the substrate and one of the film.", "interface_dipole_eV": "How far joining raises the film's levels against the substrate's, from where a common vacuum level puts them."}, "search": ["the learned potential PET-MAD, with D3's dispersion, relaxed 32 placings of 2 pairs of endings, and has a work of separation of 0.97 J/m² for this one", "PbZrO₃ ends, before relaxing and in one cell of its face, in PbO₂, PbZr₂ at 0.4 Å, O₆ at 1.7 Å, O₂ at 1.9 Å (the cut goes through a plane of Pb₂Zr₄O₂, and leaves it partly filled, with PbZr₂O₂)", "Co₂AlSi₂ ends, before relaxing and in one cell of its face, in Co₂AlSi₂, Co₂AlSi₂ at 1.9 Å"], "other_endings": ["in the same DFT with PbZrO₃ ending in O₂, Pb₂Zr₂ at 0.4 Å, O₆ at 1.7 Å, O₂ at 1.9 Å (the cut goes through a plane of Pb₃Zr₄O₃, and leaves it partly filled, with Pb₂Zr₂O), which ranks 0.04 J/m² behind: electron barrier 1.84 eV, hole barrier 1.69 eV, dipole +1.05 eV and work of separation 0.91 J/m², with a bare ionisation energy of 5.63 eV for PbZrO₃ and Si–O nearest across (its joined cell's furthest atom, of Pb, moved 0.60 Å)"], "bonding": "shortest distance across 1.73 Å (Si–O, the film's atom first); contacts within 1.17 times their covalent radii and 0.7 Å of both atoms' shortest: Si–O 1.0 per nm² at 1.73 Å, Al–O 1.0 per nm² at 1.80 Å, Co–Pb 2.1 per nm² at 2.54–2.56 Å, Co–Zr 2.1 per nm² at 2.75–2.98 Å", "structure": {"cell_A": [[8.193, 0.0, 0.0], [0.0, 11.804, 0.0], [0.0, 0.0, 46.08]], "symbols": "O Pb O Zr Zr Pb O O O O O O O O O Pb Pb O Zr Zr Zr Zr O Pb Pb O O O O O O O O O O Pb Pb O Zr Zr Zr Zr O Pb Pb O O O O O O O O O O Pb Pb O Zr Zr Zr Zr O Pb Pb O O O O O O O O O O Pb Pb O Zr Zr Zr Zr O Pb Pb O O O O O O O O O O Pb Pb O Zr Zr Zr Zr O Pb Pb O O O O O O O O O O Pb Pb O Zr Zr Zr Zr O Pb Pb O O O O O O O O O Pb Zr Zr O Pb O Co Co Al Si Si Co Co Al Si Si Co Co Al Si Si Co Co Al Si Si Co Co Al Si Si Co Co Al Si Si Co Co Al Si Si Co Co Al Si Si Co Co Al Si Si Co Co Al Si Si Co Co Al Si Si Co Co Al Si Si Co Co Al Si Si Co Co Al Si Si Co Co Al Si Si Co Co Al Si Si Co Co Al Si Si Co Co Al Si Si", "substrate_atoms": 140, "positions_from_the_learned_potential_A": [[0.01, 1.38, 6.51], [8.18, 10.06, 7.19], [4.1, 1.5, 6.56], [2.04, 1.48, 7.1], [6.16, 1.47, 7.1], [4.09, 4.59, 7.38], [2.06, 3.02, 8.21], [6.14, 3.01, 8.22], [5.6, 5.87, 8.51], [2.59, 5.87, 8.51], [6.25, 11.74, 8.3], [1.96, 11.76, 8.31], [6.77, 8.96, 8.49], [1.41, 8.96, 8.49], [8.19, 4.58, 9.85], [4.1, 7.16, 9.65], [8.19, 7.52, 9.59], [4.1, 3.99, 9.85], [6.12, 10.35, 9.86], [2.07, 10.35, 9.86], [6.19, 4.46, 9.89], [2.0, 4.46, 9.89], [4.1, 9.98, 9.98], [8.19, 1.55, 10.13], [4.09, 1.71, 10.2], [0.0, 10.82, 10.27], [6.3, 2.72, 11.12], [1.9, 2.72, 11.12], [2.41, 11.7, 11.44], [5.79, 11.7, 11.43], [2.29, 5.88, 11.37], [5.9, 5.88, 11.37], [1.7, 8.87, 11.39], [6.49, 8.87, 11.39], [0.0, 1.11, 12.51], [4.1, 10.35, 12.52], [0.0, 10.28, 12.57], [4.1, 1.86, 12.65], [2.05, 7.37, 12.75], [6.14, 7.37, 12.75], [2.05, 1.47, 12.85], [6.14, 1.47, 12.85], [4.1, 7.76, 12.96], [0.0, 4.38, 13.04], [4.1, 4.45, 13.09], [0.0, 7.01, 13.1], [1.79, 3.09, 14.09], [6.41, 3.09, 14.09], [5.75, 5.9, 14.28], [2.44, 5.9, 14.28], [5.96, 0.0, 14.28], [2.23, 0.0, 14.28], [6.41, 8.72, 14.46], [1.79, 8.72, 14.46], [0.0, 4.79, 15.45], [4.1, 7.35, 15.46], [0.0, 7.42, 15.51], [4.1, 4.04, 15.59], [6.14, 10.34, 15.7], [2.05, 10.34, 15.7], [6.14, 4.43, 15.8], [2.05, 4.43, 15.8], [4.1, 9.95, 15.9], [0.0, 1.52, 15.98], [4.1, 1.45, 16.03], [0.0, 10.69, 16.04], [6.41, 2.82, 17.03], [1.79, 2.82, 17.03], [2.44, 0.0, 17.22], [5.75, 0.0, 17.22], [2.23, 5.9, 17.22], [5.96, 5.9, 17.22], [1.79, 8.99, 17.4], [6.41, 8.99, 17.4], [0.0, 1.11, 18.39], [4.1, 10.35, 18.4], [0.0, 10.28, 18.45], [4.1, 1.86, 18.53], [2.05, 7.37, 18.64], [6.14, 7.37, 18.64], [2.05, 1.47, 18.74], [6.14, 1.47, 18.74], [4.1, 7.76, 18.84], [0.0, 4.38, 18.92], [4.1, 4.45, 18.97], [0.0, 7.01, 18.98], [1.79, 3.09, 19.97], [6.41, 3.09, 19.97], [5.75, 5.9, 20.16], [2.44, 5.9, 20.16], [5.96, 0.0, 20.16], [2.23, 0.0, 20.16], [6.41, 8.72, 20.34], [1.79, 8.72, 20.34], [0.0, 4.79, 21.33], [4.1, 7.35, 21.34], [0.0, 7.42, 21.39], [4.1, 4.04, 21.47], [6.14, 10.34, 21.58], [2.05, 10.34, 21.58], [6.14, 4.43, 21.68], [2.05, 4.43, 21.68], [4.1, 9.95, 21.78], [0.01, 1.47, 21.92], [4.15, 1.35, 21.88], [8.19, 10.64, 21.91], [6.49, 2.9, 23.02], [1.71, 2.94, 23.06], [2.42, 0.12, 22.97], [5.83, 0.09, 23.01], [2.16, 5.94, 23.03], [5.98, 5.88, 23.13], [1.84, 9.11, 23.32], [6.3, 9.09, 23.34], [0.03, 0.99, 24.17], [4.13, 10.02, 24.23], [8.15, 10.24, 24.3], [4.13, 1.79, 24.51], [1.98, 7.36, 24.49], [6.11, 7.34, 24.6], [2.11, 1.42, 24.59], [6.17, 1.47, 24.62], [4.07, 7.74, 24.19], [0.11, 4.31, 24.74], [4.09, 4.59, 24.71], [8.15, 7.35, 24.72], [1.57, 2.93, 25.87], [6.84, 2.92, 25.89], [5.43, 5.97, 25.98], [2.51, 5.87, 25.83], [6.31, 0.03, 26.14], [1.9, 11.8, 26.12], [5.81, 8.8, 26.28], [2.38, 8.7, 26.2], [3.84, 6.87, 27.29], [6.12, 10.35, 27.37], [2.08, 10.24, 27.28], [4.03, 10.85, 27.83], [0.16, 1.95, 27.29], [0.05, 10.08, 27.82], [3.4, 0.62, 39.37], [5.22, 7.08, 39.37], [2.95, 7.78, 39.57], [2.03, 10.52, 39.34], [6.6, 8.97, 39.33], [6.11, 10.41, 37.51], [2.51, 9.08, 37.51], [5.68, 5.82, 37.49], [4.8, 8.48, 37.56], [3.82, 11.02, 37.56], [3.4, 0.57, 35.6], [5.22, 7.12, 35.59], [2.95, 7.78, 35.6], [2.09, 10.46, 35.61], [6.53, 9.04, 35.61], [6.13, 10.4, 33.7], [2.5, 9.08, 33.69], [5.68, 5.83, 33.7], [4.81, 8.49, 33.69], [3.78, 11.02, 33.67], [3.36, 0.59, 31.75], [5.23, 7.1, 31.78], [2.92, 7.74, 31.8], [2.08, 10.47, 31.73], [6.57, 9.02, 31.82], [6.13, 10.46, 30.06], [2.47, 9.09, 29.97], [0.18, 9.76, 29.6], [4.76, 8.62, 30.11], [3.95, 10.93, 29.57], [6.13, 4.56, 39.37], [7.95, 11.01, 39.37], [5.68, 11.72, 39.57], [4.76, 2.65, 39.34], [1.13, 1.1, 39.33], [0.65, 2.54, 37.51], [5.25, 1.21, 37.51], [0.22, 9.75, 37.49], [7.53, 0.61, 37.56], [6.55, 3.15, 37.56], [6.13, 4.51, 35.6], [7.95, 11.05, 35.59], [5.68, 11.72, 35.6], [4.82, 2.59, 35.61], [1.06, 1.17, 35.61], [0.67, 2.54, 33.69], [5.22, 1.23, 33.72], [0.23, 9.76, 33.69], [7.56, 0.62, 33.68], [6.54, 3.14, 33.69], [6.12, 4.52, 31.81], [7.98, 11.03, 31.76], [5.65, 11.75, 31.87], [4.8, 2.6, 31.77], [1.12, 1.19, 31.74], [0.68, 2.59, 29.88], [5.24, 1.2, 29.98], [2.99, 1.96, 29.72], [7.44, 0.7, 30.1], [6.57, 3.12, 29.98], [0.67, 8.49, 39.37], [2.49, 3.14, 39.37], [0.21, 3.85, 39.57], [7.49, 6.59, 39.34], [3.86, 5.04, 39.33], [3.38, 6.48, 37.51], [7.98, 5.15, 37.51], [2.95, 1.88, 37.49], [2.07, 4.55, 37.56], [1.09, 7.08, 37.56], [0.67, 8.44, 35.6], [2.49, 3.19, 35.59], [0.21, 3.85, 35.6], [7.55, 6.52, 35.61], [3.79, 5.11, 35.61], [3.39, 6.47, 33.69], [7.96, 5.16, 33.7], [2.94, 1.87, 33.68], [2.09, 4.56, 33.69], [1.06, 7.08, 33.68], [0.64, 8.46, 31.75], [2.51, 3.2, 31.77], [0.23, 3.86, 31.8], [7.54, 6.51, 31.73], [3.83, 5.12, 31.74], [3.45, 6.53, 29.84], [7.99, 5.12, 29.92], [5.72, 5.77, 29.77], [2.04, 4.63, 29.93], [1.13, 7.04, 29.94]], "relaxed_positions_A": [[0.01, 1.38, 6.51], [8.18, 10.06, 7.19], [4.1, 1.5, 6.56], [2.04, 1.48, 7.1], [6.16, 1.47, 7.1], [4.09, 4.59, 7.38], [2.06, 3.02, 8.21], [6.14, 3.01, 8.22], [5.6, 5.87, 8.51], [2.59, 5.87, 8.51], [6.25, 11.74, 8.3], [1.96, 11.76, 8.31], [6.77, 8.96, 8.49], [1.41, 8.96, 8.49], [8.19, 4.58, 9.85], [4.1, 7.16, 9.65], [8.19, 7.52, 9.59], [4.1, 3.99, 9.85], [6.12, 10.35, 9.86], [2.07, 10.35, 9.86], [6.19, 4.46, 9.89], [2.0, 4.46, 9.89], [4.1, 9.98, 9.98], [8.19, 1.55, 10.13], [4.09, 1.71, 10.2], [0.0, 10.82, 10.27], [6.3, 2.72, 11.12], [1.9, 2.72, 11.12], [2.41, 11.7, 11.44], [5.79, 11.7, 11.43], [2.29, 5.88, 11.37], [5.9, 5.88, 11.37], [1.7, 8.87, 11.39], [6.49, 8.87, 11.39], [0.0, 1.11, 12.51], [4.1, 10.35, 12.52], [0.0, 10.28, 12.57], [4.1, 1.86, 12.65], [2.05, 7.37, 12.75], [6.14, 7.37, 12.75], [2.05, 1.47, 12.85], [6.14, 1.47, 12.85], [4.1, 7.76, 12.96], [0.0, 4.38, 13.04], [4.1, 4.45, 13.09], [0.0, 7.01, 13.1], [1.79, 3.09, 14.09], [6.41, 3.09, 14.09], [5.75, 5.9, 14.28], [2.44, 5.9, 14.28], [5.96, 0.0, 14.28], [2.23, 0.0, 14.28], [6.41, 8.72, 14.46], [1.79, 8.72, 14.46], [0.0, 4.79, 15.45], [4.1, 7.35, 15.46], [0.0, 7.42, 15.51], [4.1, 4.04, 15.59], [6.14, 10.34, 15.7], [2.05, 10.34, 15.7], [6.14, 4.43, 15.8], [2.05, 4.43, 15.8], [4.1, 9.95, 15.9], [0.0, 1.52, 15.98], [4.1, 1.45, 16.03], [0.0, 10.69, 16.04], [6.41, 2.82, 17.03], [1.79, 2.82, 17.03], [2.44, 0.0, 17.22], [5.75, 0.0, 17.22], [2.23, 5.9, 17.22], [5.96, 5.9, 17.22], [1.79, 8.99, 17.4], [6.41, 8.99, 17.4], [0.0, 1.11, 18.39], [4.1, 10.35, 18.4], [0.0, 10.28, 18.45], [4.1, 1.86, 18.53], [2.05, 7.37, 18.64], [6.14, 7.37, 18.64], [2.05, 1.47, 18.74], [6.14, 1.47, 18.74], [4.1, 7.76, 18.84], [0.0, 4.38, 18.92], [4.1, 4.45, 18.97], [0.0, 7.01, 18.98], [1.79, 3.09, 19.97], [6.41, 3.09, 19.97], [5.75, 5.9, 20.16], [2.44, 5.9, 20.16], [5.96, 0.0, 20.16], [2.23, 0.0, 20.16], [6.41, 8.72, 20.34], [1.79, 8.72, 20.34], [0.0, 4.79, 21.33], [4.1, 7.35, 21.34], [0.0, 7.42, 21.39], [4.1, 4.04, 21.47], [6.14, 10.34, 21.58], [2.05, 10.34, 21.58], [6.14, 4.43, 21.68], [2.05, 4.43, 21.68], [4.1, 9.95, 21.78], [0.02, 1.46, 21.91], [4.14, 1.34, 21.88], [8.19, 10.64, 21.92], [6.53, 2.93, 23.05], [1.69, 2.95, 23.06], [2.41, 0.13, 22.97], [5.84, 0.1, 23.02], [2.19, 5.93, 23.05], [5.96, 5.87, 23.15], [1.84, 9.13, 23.34], [6.29, 9.1, 23.35], [0.03, 0.98, 24.16], [4.14, 10.03, 24.23], [8.14, 10.27, 24.3], [4.14, 1.8, 24.5], [1.98, 7.38, 24.49], [6.1, 7.36, 24.62], [2.11, 1.41, 24.6], [6.18, 1.46, 24.62], [4.06, 7.74, 24.19], [0.1, 4.31, 24.6], [4.09, 4.61, 24.63], [8.15, 7.32, 24.68], [1.56, 2.95, 25.84], [6.89, 2.92, 25.91], [5.36, 5.99, 26.0], [2.5, 5.85, 25.82], [6.34, 0.05, 26.13], [1.88, 11.78, 26.09], [5.84, 8.82, 26.25], [2.39, 8.64, 26.25], [3.77, 6.74, 27.31], [6.15, 10.36, 27.34], [2.07, 10.23, 27.26], [4.04, 10.79, 27.78], [0.18, 2.28, 27.36], [0.05, 10.09, 27.87], [3.39, 0.62, 39.39], [5.21, 7.08, 39.39], [2.93, 7.78, 39.6], [2.02, 10.52, 39.37], [6.58, 8.97, 39.36], [6.09, 10.41, 37.53], [2.5, 9.08, 37.53], [5.66, 5.82, 37.51], [4.78, 8.48, 37.59], [3.8, 11.02, 37.59], [3.38, 0.57, 35.62], [5.21, 7.12, 35.62], [2.93, 7.78, 35.63], [2.08, 10.46, 35.64], [6.51, 9.04, 35.64], [6.11, 10.39, 33.72], [2.49, 9.08, 33.7], [5.66, 5.82, 33.72], [4.8, 8.48, 33.72], [3.77, 11.01, 33.7], [3.35, 0.62, 31.82], [5.22, 7.09, 31.78], [2.9, 7.72, 31.81], [2.06, 10.49, 31.77], [6.55, 9.01, 31.83], [6.11, 10.46, 30.09], [2.48, 9.13, 30.0], [0.17, 9.76, 29.64], [4.76, 8.62, 30.11], [3.97, 10.91, 29.51], [6.12, 4.56, 39.39], [7.94, 11.01, 39.39], [5.66, 11.72, 39.6], [4.75, 2.65, 39.37], [1.12, 1.1, 39.36], [0.63, 2.55, 37.53], [5.23, 1.21, 37.53], [0.2, 9.75, 37.51], [7.51, 0.61, 37.59], [6.53, 3.15, 37.59], [6.11, 4.51, 35.62], [7.94, 11.06, 35.62], [5.66, 11.72, 35.63], [4.81, 2.59, 35.64], [1.05, 1.17, 35.64], [0.65, 2.55, 33.7], [5.21, 1.25, 33.75], [0.22, 9.75, 33.71], [7.55, 0.62, 33.72], [6.53, 3.14, 33.71], [6.1, 4.51, 31.82], [7.97, 11.05, 31.79], [5.63, 11.77, 31.89], [4.78, 2.59, 31.79], [1.1, 1.18, 31.77], [0.66, 2.55, 29.86], [5.21, 1.16, 29.96], [2.97, 1.89, 29.75], [7.42, 0.68, 30.1], [6.53, 3.11, 30.0], [0.66, 8.49, 39.39], [2.48, 3.14, 39.39], [0.2, 3.85, 39.6], [7.48, 6.59, 39.37], [3.85, 5.04, 39.36], [3.36, 6.48, 37.53], [7.96, 5.15, 37.53], [2.93, 1.88, 37.51], [2.05, 4.55, 37.59], [1.07, 7.09, 37.59], [0.65, 8.44, 35.62], [2.48, 3.19, 35.62], [0.2, 3.85, 35.63], [7.54, 6.52, 35.64], [3.78, 5.11, 35.64], [3.37, 6.46, 33.71], [7.94, 5.16, 33.71], [2.93, 1.89, 33.71], [2.07, 4.56, 33.71], [1.04, 7.08, 33.71], [0.62, 8.45, 31.76], [2.5, 3.21, 31.76], [0.2, 3.85, 31.8], [7.53, 6.5, 31.76], [3.82, 5.12, 31.75], [3.45, 6.56, 29.82], [7.97, 5.12, 29.92], [5.72, 5.8, 29.78], [2.03, 4.64, 29.98], [1.11, 7.05, 29.96]], "largest_force_eV_per_A": 0.151}, "notes_on_the_results": {"warnings": ["PbZrO₃'s bare levels, and so the dipole, are those of its partly filled plane, and may be far from a real surface's. So may the line-up, where the crystals hardly bond."]}, "run_times": ["structure search with the learned potential PET-MAD and D3 (230 atoms): 706 s on 16 vCPUs (Intel Xeon).", "r²SCAN+rVV10 potentials and edges of a bulk crystal in our DFT code (40 atoms): 16 s on 16 vCPUs (Intel Xeon).", "HSE06 band edges of a bulk crystal in our DFT code (40 atoms): 50 s on 60 vCPUs (AMD EPYC).", "r²SCAN+rVV10 relaxation of a slab in our DFT code, 5 runs (90 to 230 atoms): 53 to 1,687 s each on 16 vCPUs (AMD EPYC, Intel Xeon).", "r²SCAN+rVV10 single point of a slab in our DFT code, 2 runs (230 atoms): 439 to 509 s each on 60 vCPUs (Intel Xeon).", "r²SCAN+rVV10 single point of a slab in our DFT code, 3 runs (90 to 140 atoms): 126 to 194 s each on 16 vCPUs (AMD EPYC, Intel Xeon)."]}